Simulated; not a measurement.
{"material": "Pmmn RuB₂(110) on Pnma Sb₂S₃(100)", "family": "metals on semiconductors and insulators", "design": {"substrate": "Sb2S3", "film": "RuB2", "fit": 1}, "method": "One abrupt interface between two stoichiometric slabs in vacuum, at 0 K, with the film strained to the substrate. Indices are on the axes of each space group's standard setting. Each crystal was relaxed beforehand in r²SCAN+rVV10 in VASP. The learned potential PET-MAD ranked its faces and endings, and with D3 chose the arrangement, and but for magnetic metals and some other magnets set the film's thinning and inner displacements and each slab's far face, which DFT holds as they are. r²SCAN+rVV10 in our DFT code (PAW, 480 eV, dipole correction) relaxed up to 6 Å on each side of the interface, and the same atoms of each slab alone, for up to three pairs of endings. The values are those of the pair with the highest work of separation less the cost of its two cuts, which is the potential's less what the bare slabs gain in DFT. Band edges are those of the unstrained bulk crystals in HSE06, plus any spin–orbit shift from r²SCAN in VASP, lined up by the atoms' potentials in each slab's middle, and followed to the interface along any field there.", "check_against_measurements": {"summary": "The barriers were compared with published measurements on 249 pairs, whatever face was measured and with a pair's two barriers related by its measured gap, and were 0.45 eV off for electrons and 0.53 for holes (root mean square), with the largest misses on wide gaps. Their differences between two substrates under one metal beat predicting none, though for electrons only narrowly without the gaps of over 5 eV, but those between two metals on one substrate didn't: they were 0.44 eV off against 0.38, though 70% of those measured at 0.2 eV or more had the right sign. The works were compared with those of 62 pairs, mostly from liquid drops on ceramics or glass and then raised by 28% (the median by which the solid metals' calculated surface energies exceed their liquids' measured surface tensions), and were 0.76 J/m² too high on average, most of all on nitrides, SiC and diamond, and their differences were worse than predicting none (1.04 against 0.54 J/m²). The dipole is unchecked. Where two metals' barriers were calculated to differ by 0.65 eV or more, the measured difference was typically a third of that, so a ranking of metals is the calculation's, and may not hold in real contacts. The 25 electron barriers that were calculated at 0.6 eV or less, with 1.5 eV or more for holes, were 0.5 eV too low on average. About a fifth of the library was added after this comparison: most of its magnets, ordered alloys and semimetals, every crystal of over 24 atoms, and those with Pr, Nd or a noble gas. Eleven electron barriers with those metals, seven of them Cr's, were then 0.77 eV off, or 0.43 without Cr on BN, which was 2.2 eV too low. Three more were stopped unfinished.", "properties": {"electron barrier": {"bar": "missed, with an error in a change of substrate of 0.63 eV, against a bar of 0.40 and 1.31 for predicting no change", "least_change_taken_as_resolved": "0.65 eV"}, "hole barrier": {"bar": "missed, with an error in a change of substrate of 0.80 eV, against a bar of 0.40 and 1.71 for predicting no change", "least_change_taken_as_resolved": "0.8 eV"}}, "failed": {"a barrier's change between two metals on one substrate": "an error of 0.44 eV, against a bar of 0.40 and 0.38 for predicting no change", "work of separation": "an error in a change of 1.04 J/m², against a bar of 0.45 and 0.54 for predicting no change"}}, "known_limit": "Against measurements of liquid metals on crystals with a gap, this method's works of separation did worse than predicting no change. They are those of ideal, clean faces, and can be many times the measured ones, above all on diamond, SiC and nitrides.", "warnings": ["Nothing tests how far the two crystals would react in time, or whether this interface could be grown. Other faces, endings or oxygen contents can give very different values."], "substrate": {"formula": "Sb2S3", "space_group": "Pnma", "lattice_lengths_A": [11.443, 3.839, 11.22], "face": "(100)", "cells_in_the_ending": 1, "outer_planes_before_relaxing": "S, SbS at 0.8 Å, SbS at 1.9 Å, SbS at 2.8 Å", "on_the_relaxed_bare_face": "each element's outermost atom lies at a depth of 0.0 Å for S and 0.7 Å for Sb", "hse06_gap_eV": 1.78, "r2scan_rvv10_gap_without_spin_orbit_coupling_eV": 1.47, "spin_orbit_coupling_included": true, "bare_ionisation_energy_eV": 5.78, "bare_electron_affinity_eV": 4.0}, "film": {"formula": "RuB2", "space_group": "Pmmn", "lattice_lengths_A": [2.861, 4.645, 4.038], "face": "(110)", "cells_in_the_ending": 1, "outer_planes_before_relaxing": "B₂, Ru₂ at 0.5 Å, B₂ at 1.0 Å, B₂ at 2.4 Å", "on_the_relaxed_bare_face": "each element's outermost atom lies at a depth of 0.0 Å for B and 0.4 Å for Ru", "note": "The lattice lengths are the unstrained crystal's, and the bare levels the strained film's.", "bare_work_function_eV": 5.45}, "fit": "2 cells of RuB₂(110) on 1 of Sb₂S₃(100), with [001] along [010], in 43.1 Å² and 100 atoms; the film is strained by +2.8% and −4.9% in the plane and +0.4% along its normal", "values": {"electron_barrier_eV": 0.61, "hole_barrier_eV": 1.17, "work_of_separation_J_per_m2": 1.03, "shortest_distance_across_A": 1.89, "interface_dipole_eV": 0.84}, "standard_errors": {}, "definitions": {"electron_barrier_eV": "The substrate's conduction edge less the Fermi level.", "hole_barrier_eV": "The Fermi level less the substrate's valence edge.", "work_of_separation_J_per_m2": "The energy to part the interface into two relaxed slabs, with the film still strained.", "shortest_distance_across_A": "The shortest distance between an atom of the substrate and one of the film.", "interface_dipole_eV": "How far joining raises the film's levels against the substrate's, from where a common vacuum level puts them."}, "search": ["the learned potential PET-MAD, with D3's dispersion, relaxed 32 placings, and has a work of separation of 1.08 J/m² for this one", "Sb₂S₃ ends, before relaxing and in one cell of its face, in S, SbS at 0.8 Å, SbS at 1.9 Å, SbS at 2.8 Å", "RuB₂ ends, before relaxing and in one cell of its face, in B₂, Ru₂ at 0.5 Å, B₂ at 1.0 Å, B₂ at 2.4 Å"], "other_endings": [], "bonding": "shortest distance across 1.89 Å (B–S, the film's atom first); contacts within 1.17 times their covalent radii and 0.7 Å of both atoms' shortest: B–S 4.6 per nm² at 1.89–1.91 Å, B–Sb 2.3 per nm² at 2.33 Å, Ru–S 2.3 per nm² at 2.46 Å", "structure": {"cell_A": [[3.839, 0.0, 0.0], [0.0, 11.22, 0.0], [0.0, 0.0, 48.0]], "symbols": "S Sb S S Sb Sb S S Sb S S Sb S S Sb Sb S S Sb S S Sb S S Sb Sb S S Sb S S Sb S S Sb Sb S S Sb S B B Ru Ru B B B B Ru Ru B B B B Ru Ru B B B B Ru Ru B B B B Ru Ru B B B B Ru Ru B B B B Ru Ru B B B B Ru Ru B B B B Ru Ru B B B B Ru Ru B B", "substrate_atoms": 40, "positions_from_the_learned_potential_A": [[0.95, 2.08, 6.99], [2.87, 0.43, 7.68], [2.87, 4.95, 7.74], [0.96, 9.77, 8.81], [0.95, 3.83, 8.92], [2.87, 7.6, 9.67], [2.87, 1.31, 9.95], [0.95, 6.25, 10.71], [0.95, 10.8, 11.05], [2.87, 9.02, 11.72], [0.96, 3.47, 12.72], [2.88, 5.22, 13.38], [2.88, 0.68, 13.65], [0.96, 6.98, 14.5], [0.96, 1.95, 14.74], [2.88, 9.27, 15.4], [2.88, 4.24, 15.64], [0.96, 10.54, 16.49], [0.96, 6.0, 16.76], [2.88, 7.75, 17.42], [0.96, 2.14, 18.45], [2.88, 0.39, 19.1], [2.88, 4.93, 19.37], [0.96, 9.85, 20.22], [0.96, 3.66, 20.46], [2.88, 7.56, 21.12], [2.88, 1.37, 21.36], [0.96, 6.29, 22.21], [0.96, 10.83, 22.48], [2.88, 9.08, 23.14], [1.13, 3.58, 24.19], [3.31, 5.6, 24.84], [3.02, 0.65, 25.26], [1.17, 7.17, 25.84], [1.11, 2.09, 26.12], [3.22, 9.44, 27.04], [3.09, 4.23, 27.13], [1.24, 10.65, 28.37], [1.21, 5.48, 28.34], [3.04, 7.65, 28.87], [1.24, 0.16, 41.01], [0.14, 2.97, 41.0], [3.19, 10.54, 40.59], [2.03, 2.13, 40.59], [0.15, 1.31, 40.31], [1.24, 4.12, 40.31], [1.21, 1.73, 38.7], [0.17, 10.14, 38.7], [3.18, 0.91, 38.18], [2.04, 3.72, 38.18], [0.17, 2.9, 37.74], [1.21, 0.09, 37.74], [1.21, 3.29, 36.26], [0.16, 0.48, 36.26], [3.18, 2.46, 35.78], [2.03, 10.88, 35.78], [0.16, 10.06, 35.3], [1.21, 1.64, 35.3], [1.2, 10.45, 33.82], [0.17, 2.02, 33.82], [3.18, 3.99, 33.39], [2.04, 1.21, 33.36], [0.17, 0.39, 32.84], [1.22, 3.19, 32.85], [1.21, 0.77, 31.23], [0.15, 3.59, 31.29], [3.15, 0.02, 30.99], [2.02, 2.75, 30.94], [0.12, 1.94, 30.56], [1.18, 10.37, 30.26], [1.24, 5.77, 41.01], [0.14, 8.58, 41.0], [3.19, 4.93, 40.59], [2.03, 7.74, 40.59], [0.15, 6.92, 40.31], [1.24, 9.73, 40.31], [1.21, 7.34, 38.7], [0.17, 4.53, 38.7], [3.18, 6.52, 38.18], [2.04, 9.33, 38.18], [0.17, 8.51, 37.74], [1.21, 5.7, 37.74], [1.21, 8.9, 36.26], [0.16, 6.09, 36.26], [3.18, 8.07, 35.78], [2.03, 5.27, 35.78], [0.16, 4.45, 35.3], [1.21, 7.25, 35.3], [1.22, 4.83, 33.82], [0.16, 7.65, 33.82], [3.16, 9.63, 33.35], [2.03, 6.84, 33.35], [0.17, 6.0, 32.89], [1.2, 8.83, 32.85], [1.17, 6.4, 31.33], [0.19, 9.28, 31.3], [3.14, 5.52, 31.06], [2.06, 8.42, 30.98], [0.15, 7.61, 30.49], [1.2, 4.75, 30.49]], "relaxed_positions_A": [[0.95, 2.08, 6.99], [2.87, 0.43, 7.68], [2.87, 4.95, 7.74], [0.96, 9.77, 8.81], [0.95, 3.83, 8.92], [2.87, 7.6, 9.67], [2.87, 1.31, 9.95], [0.95, 6.25, 10.71], [0.95, 10.8, 11.05], [2.87, 9.02, 11.72], [0.96, 3.47, 12.72], [2.88, 5.22, 13.38], [2.88, 0.68, 13.65], [0.96, 6.98, 14.5], [0.96, 1.95, 14.74], [2.88, 9.27, 15.4], [2.88, 4.24, 15.64], [0.96, 10.54, 16.49], [0.96, 6.0, 16.76], [2.88, 7.75, 17.42], [0.96, 2.14, 18.45], [2.88, 0.39, 19.1], [2.88, 4.93, 19.37], [0.96, 9.85, 20.22], [0.96, 3.66, 20.46], [2.88, 7.56, 21.12], [2.88, 1.37, 21.36], [0.96, 6.29, 22.21], [0.96, 10.83, 22.48], [2.88, 9.08, 23.14], [1.14, 3.51, 24.18], [3.23, 5.51, 24.86], [3.04, 0.62, 25.24], [1.18, 7.03, 25.85], [1.14, 2.08, 26.13], [3.14, 9.54, 27.03], [3.09, 4.17, 27.13], [1.18, 10.71, 28.43], [1.25, 5.53, 28.32], [3.04, 7.7, 28.85], [1.22, 0.14, 41.05], [0.12, 2.95, 41.05], [3.17, 10.53, 40.64], [2.01, 2.12, 40.63], [0.13, 1.29, 40.35], [1.21, 4.1, 40.35], [1.19, 1.71, 38.75], [0.15, 10.13, 38.75], [3.16, 0.9, 38.23], [2.02, 3.7, 38.23], [0.15, 2.88, 37.78], [1.19, 0.08, 37.78], [1.19, 3.27, 36.3], [0.14, 0.46, 36.31], [3.16, 2.45, 35.83], [2.01, 10.86, 35.82], [0.14, 10.04, 35.34], [1.19, 1.62, 35.35], [1.18, 10.45, 33.86], [0.15, 2.03, 33.86], [3.15, 3.98, 33.43], [2.03, 1.19, 33.4], [0.14, 0.38, 32.86], [1.19, 3.18, 32.88], [1.2, 0.79, 31.3], [0.1, 3.59, 31.3], [3.13, 0.01, 30.99], [1.99, 2.78, 30.97], [0.1, 1.94, 30.56], [1.18, 10.37, 30.31], [1.22, 5.75, 41.05], [0.12, 8.56, 41.05], [3.17, 4.92, 40.64], [2.01, 7.73, 40.63], [0.13, 6.9, 40.35], [1.21, 9.71, 40.35], [1.19, 7.32, 38.75], [0.15, 4.52, 38.75], [3.16, 6.51, 38.23], [2.02, 9.31, 38.23], [0.15, 8.49, 37.78], [1.19, 5.69, 37.78], [1.19, 8.88, 36.3], [0.14, 6.07, 36.31], [3.16, 8.06, 35.83], [2.01, 5.25, 35.82], [0.14, 4.43, 35.34], [1.19, 7.23, 35.35], [1.19, 4.83, 33.86], [0.15, 7.64, 33.86], [3.14, 9.6, 33.4], [2.02, 6.83, 33.4], [0.14, 5.99, 32.91], [1.17, 8.82, 32.88], [1.16, 6.39, 31.37], [0.17, 9.27, 31.34], [3.12, 5.54, 31.07], [2.05, 8.41, 30.99], [0.13, 7.59, 30.49], [1.18, 4.75, 30.52]], "largest_force_eV_per_A": 0.033}, "run_times": ["structure search with the learned potential PET-MAD and D3 (100 atoms): 239 s on 16 vCPUs (AMD EPYC).", "r²SCAN+rVV10 potentials and edges of a bulk crystal in our DFT code (20 atoms): 6 s on 16 vCPUs (AMD EPYC).", "HSE06 band edges of a bulk crystal in our DFT code (20 atoms): 18 s on 16 vCPUs (AMD EPYC).", "r²SCAN+rVV10 relaxation of a slab in our DFT code, 3 runs (40 to 100 atoms): 27 to 537 s each on 16 vCPUs (AMD EPYC, Intel Xeon).", "r²SCAN+rVV10 single point of a slab in our DFT code, 3 runs (40 to 100 atoms): 67 to 414 s each on 16 vCPUs (Intel Xeon)."]}